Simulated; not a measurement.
{"property": "nucleation of a metal on a surface: a small cluster, flat against heaped", "metal": "Ni", "atoms": 6, "substrate": "α-cristobalite SiO₂(101) with 2.4 OSiMe₃ and 2.4 OH per nm²", "series": ["Ni clusters on α-cristobalite SiO₂(101) with 2.4 OSiMe₃ and 2.4 OH per nm², by the number of atoms", "Clusters of 6 atoms on α-cristobalite SiO₂(101) with 2.4 OSiMe₃ and 2.4 OH per nm², by the metal", "Clusters of 6 Ni atoms, by the substrate"], "slab": "The slab was cut from the bulk crystal, with two sheets of tetrahedra. Its lowest layers are held at the bulk's places, and their cut bonds are capped with H. Its top was annealed with the learned potential PET-MAD-S 1.6, and r²SCAN+rVV10 then chose among several forms. SiMe₃ took the place of H in half of the silanols. Its cell has 160 atoms. The groups are crowded, and this is one of several ways to place them.", "method": "Plane-wave PAW DFT, with a dipole correction, a 2×2 k-mesh and 0.03 eV of Gaussian smearing, from which the energies are extrapolated to none. r²SCAN+rVV10 (cutoff 570 eV) chose the structures. PBEsol (510 eV) and rev-vdW-DF2 (510 eV) relaxed those again wherever they give a value, with no wider search. All are on r²SCAN+rVV10's lattice. HSE06+D3(BJ) (510 eV) gives single points on r²SCAN+rVV10's structures. In the DFT code each final energy had a search for lower electronic states with collinear spins, which doesn't try every magnetic order. There is no spin–orbit, zero-point or thermal term, and no vibrations were calculated. The free atom is in each method's lowest state, which needn't be the real atom's.", "search": "The learned potentials PET-MAD-S v1.6.0 and PET-OMat-S v1.0.0 (with D3) and a third one relaxed 630 random, grown and altered starts, some of them as deep as the lone adatom, and any that split or came within 4.3 Å of its periodic image was dropped. r²SCAN+rVV10 at 450 eV on a 1×1 k-mesh shifted off Γ began to relax 36 of their low structures, and went on with 10, of which 5 had the full settings. A potential also chose some of the relaxations' steps, but every structure here ends on DFT's own forces (at most 0.06 eV/Å, or 0.08 in the other relaxed methods).", "definitions": "A cluster is heaped if an atom sits on top of others, or stands over 1.2 Å above one and clearly further from the slab, so an upright one counts. Any other is called flat, and can be tilted, puckered or even three-dimensional. Either may be a saddle. One under which a bond of the slab has parted counts apart, as reacted. Reactions, alloying and defects weren't searched for. But for their difference, the energies are of the lower of flat and heaped, and a positive binding is a gain.", "known_errors": "This method missed our own marks against measurements. In r²SCAN+rVV10, dimers' binding on metals had a median error of 47% (0.09 eV; always guessing the measured median gives 34%), too strong in 6 of 14, with the right sign in 10 of 11 changes over 0.1 eV. Lone atoms' binding, nearly all on metals, had a median error of 26% (0.53 eV; always guessing the measured median gives 15%), too strong in 21 of 26, with the right sign in 48 of 62 changes over 0.1 eV. Whether the flat cluster of six is the lower gave the observed wetting in 50 of 59 pairs, and wrongly said 'wets' in 9 and 'does not wet' in 0, while guessing that metals alone are wetted gets 50. No nitride, silica or passivated face was among these. A search of twice the effort from another seed, on 25 random pairs of this sort, ended over 0.1 eV lower for 8 of 129 structures and as much higher for 1 (by at most 1.2 eV, or 11% of that one's binding against free atoms). It found 6 forms that the first hadn't, and missed 3. With a denser mesh (and a metal one layer thicker) or a wider sheet, the binding per atom of 12 clusters of four against free atoms moved by at most 0.09 eV (2%). Heaped less flat moved by at most 0.11 eV (10% of its mean size), but for one case whose new search missed the lowest heap, by 2.0 eV.", "doubts": ["Some of these results are doubtful; see the notes after them."], "note": "Its flat form's atoms differ in height by 1.2 Å, so that form isn't a level layer.", "energies_eV": {"heaped less flat, for the whole cluster (positive if flat is lower)": {"r²SCAN+rVV10": -1.2, "PBEsol": -1.29, "rev-vdW-DF2": -1.11, "HSE06+D3(BJ)": -0.96}, "binding per atom, against lone adatoms": {"r²SCAN+rVV10": 1.17, "PBEsol": 0.91, "rev-vdW-DF2": 1.05, "HSE06+D3(BJ)": 1.06}, "binding of the last atom, against a lone adatom": {"r²SCAN+rVV10": 1.54, "PBEsol": 1.55, "rev-vdW-DF2": 1.54}, "energy per atom over the bulk metal": {"r²SCAN+rVV10": 2.14, "PBEsol": 2.14, "rev-vdW-DF2": 2.05}, "binding per atom, against free atoms": {"r²SCAN+rVV10": 2.71, "PBEsol": 3.32, "rev-vdW-DF2": 2.83, "HSE06+D3(BJ)": 1.95}, "binding against two clusters, of 4 and 2 atoms": {"r²SCAN+rVV10": 2.33, "PBEsol": 3.02, "rev-vdW-DF2": 2.56, "HSE06+D3(BJ)": 1.51}, "binding against two clusters, of 3 and 3 atoms": {"r²SCAN+rVV10": 2.16, "PBEsol": 2.5, "rev-vdW-DF2": 2.23}}, "agreement_on_the_sign": {"heaped less flat, for the whole cluster (positive if flat is lower)": "all 4 methods agree", "binding per atom, against lone adatoms": "all 4 methods agree"}, "changes_of_form": ["Of the flat structures that r²SCAN+rVV10 followed, 5 became heaped and 1 reacted with the surface. So the one that is given may be barely stable, or a saddle."], "reacted_over_the_lowest_intact_in_r²SCAN+rVV10_eV": -1.95, "structures_in_r²SCAN+rVV10": {"surface_cell_ang": [[12.86, 0.0], [-2.05, 12.69]], "flat": {"shape": "three-dimensional", "raised_atoms": 0, "distances_between_neighbours_ang": [2.23, 2.23, 2.25, 2.26, 2.27, 2.27, 2.31, 2.31, 2.73], "each_atom's_nearest_in_the_slab_ang": ["O 2.04, H 2.26", "O 2.12, H 2.34", "H 1.83, H 1.88, C 2.22", "H 1.91, O 2.13", "H 1.82, H 1.85, C 2.20", "H 1.85, H 1.94, C 2.29"], "heights_over_the_clean_slab's_highest_atom_but_H_ang": [-2.01, -2.01, -1.07, -2.0, -0.84, -0.76], "largest_move_of_a_slab_atom_but_H_ang": 2.06, "bader_charge_e": 0.36, "atoms'_Hirshfeld_moments_muB": [0.8, 0.9, 0.6, 0.6, 0.5, 0.7], "moment_of_the_cell_muB": 4.0, "highest_filled_and_lowest_empty_level_on_the_mesh_from_the_vacuum_eV": [-2.82, -2.14], "binding_within_the_cluster_lifted_off_and_frozen_eV": 12.35, "binding_of_that_frozen_cluster_to_the_slab_eV": 2.71, "distance_to_its_periodic_image_ang": 8.6, "atoms_from_its_middle_ang": ["Ni 0.65 -0.16 -0.56", "Ni 2.14 -1.85 -0.56", "Ni -1.44 0.10 0.38", "Ni -1.77 2.18 -0.55", "Ni 0.12 1.71 0.61", "Ni 0.31 -1.98 0.69"], "nearest_slab_atoms_ang": ["H 1.70 1.85 1.50", "H -2.57 -1.24 -0.15", "H -1.21 -2.86 1.30", "H 1.43 2.83 -0.06", "H -3.05 -0.19 1.30", "H -0.32 1.57 -1.64", "H 0.30 -3.87 1.08", "O 0.48 1.10 -2.16", "O 3.82 -2.13 -1.83", "O -3.06 3.49 -1.63", "C 2.11 2.64 0.81", "C -3.26 -1.12 0.73", "C -0.77 -3.88 1.37", "H 4.01 -1.18 -1.81", "H -3.38 4.22 -1.09", "H 2.35 -4.37 0.30", "H -0.63 4.27 1.30", "H 3.49 -0.19 1.21", "H -3.10 -1.97 1.40", "H 2.17 3.56 1.40", "H -4.56 1.24 -0.71", "H -0.82 -4.17 2.42", "H 2.63 -4.76 -1.40", "Si 0.33 0.37 -3.59", "O -2.53 2.09 -3.63", "O 1.26 -0.95 -3.63", "C 2.12 -5.10 -0.49", "Si -3.36 3.41 -3.25", "O 0.08 -3.24 -2.84", "H 1.05 -5.05 -0.69"]}, "heaped": {"shape": "three-dimensional", "raised_atoms": 3, "distances_between_neighbours_ang": [2.25, 2.26, 2.26, 2.29, 2.3, 2.3, 2.32, 2.33, 2.36, 2.37, 2.37, 2.45], "each_atom's_nearest_in_the_slab_ang": ["H 1.90, H 2.09, C 2.38", "O 1.99", "H 2.52, H 2.63", "H 1.74, H 1.89, C 2.17", "O 2.08, H 2.13", "H 1.81, H 1.84, C 2.20"], "heights_over_the_clean_slab's_highest_atom_but_H_ang": [0.01, -1.71, 0.38, 0.11, -2.1, -1.07], "largest_move_of_a_slab_atom_but_H_ang": 0.78, "bader_charge_e": 0.31, "atoms'_Hirshfeld_moments_muB": [0.7, 0.8, 0.8, 0.6, 0.9, 0.3], "moment_of_the_cell_muB": 4.0, "highest_filled_and_lowest_empty_level_on_the_mesh_from_the_vacuum_eV": [-2.95, -2.44], "binding_within_the_cluster_lifted_off_and_frozen_eV": 14.07, "binding_of_that_frozen_cluster_to_the_slab_eV": 2.2, "distance_to_its_periodic_image_ang": 9.3, "atoms_from_its_middle_ang": ["Ni 0.89 0.28 0.74", "Ni -0.62 0.30 -0.98", "Ni -1.21 -0.46 1.11", "Ni -0.94 1.76 0.84", "Ni 1.61 -0.13 -1.37", "Ni 0.28 -1.75 -0.34"], "nearest_slab_atoms_ang": ["H -0.17 3.07 0.00", "H -0.79 -2.88 0.58", "H -0.22 -3.32 -1.15", "H -1.41 3.53 1.31", "H 1.57 2.03 1.05", "O -1.46 0.82 -2.70", "O 2.74 1.51 -1.95", "H 2.89 0.78 1.10", "H 1.98 -2.15 -1.96", "C -0.59 3.90 0.65", "C -0.81 -3.66 -0.25", "C 2.67 1.85 0.95", "H 3.96 -0.61 -1.33", "H -2.10 1.54 -2.65", "H -3.07 -1.46 -0.46", "H 3.51 -1.29 0.23", "H 0.22 4.26 1.29", "O 2.74 -2.53 -2.51", "H -0.31 -4.55 0.14", "C 4.35 -0.89 -0.34", "H -2.61 -1.86 -2.09", "Si 2.84 1.85 -3.55", "Si 3.30 2.50 -0.68", "H 3.13 2.38 1.79", "Si -1.20 0.14 -4.18"]}, "reacted": {"shape": "three-dimensional", "distances_between_neighbours_ang": [2.22, 2.3, 2.31, 2.35, 2.37, 2.37, 2.38, 2.4, 2.43, 2.43, 2.5, 2.57], "each_atom's_nearest_in_the_slab_ang": ["C 1.96, O 2.07, H 2.18", "H 1.66, C 2.22, O 2.34", "O 2.06", "H 1.60, H 1.78", "H 1.62, O 1.90", "H 1.62, H 1.65, H 1.83, C 2.21, C 2.23"], "heights_over_the_clean_slab's_highest_atom_but_H_ang": [-2.04, -1.36, -2.4, -0.29, -1.75, -0.67], "slab_bonds_parted": {"C–H": 1, "H–O": 1}, "largest_move_of_a_slab_atom_but_H_ang": 2.61, "bader_charge_e": 1.89, "atoms'_Hirshfeld_moments_muB": [0.6, -1.0, 0.9, 0.7, 0.6, 0.2], "moment_of_the_cell_muB": 2.0, "highest_filled_and_lowest_empty_level_on_the_mesh_from_the_vacuum_eV": [-3.42, -2.53], "distance_to_its_periodic_image_ang": 8.7, "atoms_from_its_middle_ang": ["Ni 1.12 1.26 -0.62", "Ni 2.13 -0.84 0.06", "Ni -0.14 -0.74 -0.98", "Ni 0.14 -0.10 1.13", "Ni -1.21 1.19 -0.33", "Ni -2.04 -0.77 0.75"], "nearest_slab_atoms_ang": ["H 1.37 -1.04 1.52", "H -1.45 0.67 1.19", "H -1.40 -1.93 1.72", "H -3.46 -0.65 -0.39", "H -3.79 -0.55 1.43", "O -0.37 2.26 -1.65", "C 2.88 1.24 0.24", "H 1.82 -2.79 -0.41", "O -0.60 -1.49 -2.85", "H 2.66 0.25 -1.78", "C -4.23 -0.75 0.42", "C -2.15 -2.82 1.62", "H 2.95 0.95 1.31", "O 3.24 -0.54 -1.98", "H 3.14 -2.81 0.83", "H 3.82 0.93 -0.23", "C 2.83 -3.20 -0.15", "H -3.08 -2.64 2.15", "H 3.55 -2.90 -0.91", "Si 2.96 3.10 0.22", "H -3.76 2.23 -0.29", "H -4.65 -1.76 0.41", "H 0.63 3.98 0.21", "O -2.34 -2.80 -1.35", "C 1.42 3.86 0.96", "Si 0.31 -0.74 -4.01", "H 1.02 3.22 1.75", "Si -1.98 -2.40 -2.85", "Si -2.31 -3.77 0.00", "O 3.12 3.59 -1.35", "Si -0.42 2.10 -3.24", "H -1.57 -3.50 2.25", "O 0.49 0.81 -3.68"]}}, "states_in_HSE06+D3(BJ)": {"flat": {"moment_of_the_cell_muB": 4.0, "highest_filled_and_lowest_empty_level_on_the_mesh_from_the_vacuum_eV": [-2.8, -1.43]}, "heaped": {"moment_of_the_cell_muB": 4.0, "highest_filled_and_lowest_empty_level_on_the_mesh_from_the_vacuum_eV": [-3.33, -1.73]}, "clean slab": {"band_edges_from_the_vacuum_on_a_2x2_mesh_through_Gamma_eV": [-7.51, -0.78]}, "D3's_part_of_heaped_less_flat_which_can_jump_with_coordination_eV": 0.2}, "lone_adatom": {"binding_against_the_free_atom_eV": {"r²SCAN+rVV10": 1.54, "PBEsol": 2.41, "rev-vdW-DF2": 1.78, "HSE06+D3(BJ)": 0.88}, "in_r²SCAN+rVV10": {"each_atom's_nearest_in_the_slab_ang": ["H 1.62, O 1.91, C 1.95"], "heights_over_the_clean_slab's_highest_atom_but_H_ang": [-2.12], "largest_move_of_a_slab_atom_but_H_ang": 0.3, "bader_charge_e": 0.13, "atoms'_Hirshfeld_moments_muB": [0.0], "moment_of_the_cell_muB": 0.0, "highest_filled_and_lowest_empty_level_on_the_mesh_from_the_vacuum_eV": [-3.55, -1.15]}}, "free_atom's_unpaired_electrons": {"r²SCAN+rVV10": 2.0, "PBEsol": 2.0, "rev-vdW-DF2": 2.0, "HSE06+D3(BJ)": 2.0}, "bulk_metal_cohesive_energy_eV": {"r²SCAN+rVV10": 4.85, "PBEsol": 5.46, "rev-vdW-DF2": 4.88}, "clean_slab_in_r²SCAN+rVV10": {"band_edges_from_the_vacuum_on_a_2x2_mesh_through_Gamma_eV": [-6.86, -0.93]}, "other_runs": "Those of the lone adatom, the clean slab and the other references are in this pair's record of two atoms, and each smaller cluster's in its own.", "notes_on_the_results": {"doubts": ["The lone adatom lies 2.1 Å below the slab's highest atom but H, and so in the surface or a hollow of it.", "Under the flat cluster of 5, a slab atom over 4.5 Å away moved by 0.9 Å, so its energy may include a change of the surface itself.", "An atom of the flat cluster of 5 lies 2.1 Å below the slab's highest atom but H, and so in the surface or a hollow of it.", "Under the heaped cluster of 5, a slab atom over 4.5 Å away moved by 0.5 Å, so its energy may include a change of the surface itself.", "An atom of the heaped cluster of 5 lies 2.0 Å below the slab's highest atom but H, and so in the surface or a hollow of it.", "Under the flat cluster, a slab atom over 4.5 Å away moved by 2.0 Å, so its energy may include a change of the surface itself.", "An atom of the flat cluster lies 2.0 Å below the slab's highest atom but H, and so in the surface or a hollow of it.", "An atom of the heaped cluster lies 2.1 Å below the slab's highest atom but H, and so in the surface or a hollow of it.", "In r²SCAN+rVV10 the lone adatom has sunk into the surface, while 3 of the 6 atoms of the cluster that the energies use lie over 1.5 Å higher. So its bindings against lone adatoms include the cost of bringing those up, and don't say how atoms bind when they meet on top of the surface.", "With 1, 2, 3, 4, 5 and 6 Ni a reacted structure lies lower in r²SCAN+rVV10, so the intact ones that the energies use are only metastable.", "The program questioned the state or energy of the lone adatom in HSE06+D3(BJ) (dispersion_reference_change), the flat cluster in HSE06+D3(BJ) (dispersion_reference_change), the heaped cluster in HSE06+D3(BJ) (dispersion_reference_change, unconfirmed_state) and the free atom in rev-vdW-DF2 (unconfirmed_state)."]}, "run_times": ["relaxations with a learned potential, and not DFT, 4 runs (166 atoms): 2 to 44 s each on one shared H100.", "search for a cluster's structures on the learned potential PET-MAD-S v1.6.0 (166 atoms): 3,133 s on 8 vCPUs (AMD EPYC).", "search for a cluster's structures on the learned potential PET-OMat-S v1.0.0 (166 atoms): 2,469 s on 8 vCPUs (AMD EPYC).", "r²SCAN+rVV10 points of a first look at a cluster (first steps chosen on PET-MAD-S v1.6.0, corrected to them), in the DFT code, 16 runs (166 atoms): 22 to 44 s each on one H100.", "r²SCAN+rVV10 points of a first look at a cluster (first steps chosen on PET-OMat-S v1.0.0, corrected to them), in the DFT code, 12 runs (166 atoms): 23 to 30 s each on one H100.", "r²SCAN+rVV10 points of a first look at a cluster, in the DFT code, 6 runs (166 atoms): 13 to 19 s each on one H100.", "r²SCAN+rVV10 points that relax a cluster (first steps chosen on PET-MAD-S v1.6.0, corrected to them), in the DFT code, 4 runs (166 atoms): 50 to 75 s each on one H100.", "r²SCAN+rVV10 points that relax a cluster (first steps chosen on PET-OMat-S v1.0.0, corrected to them), in the DFT code, 5 runs (166 atoms): 79 to 138 s each on one H100.", "r²SCAN+rVV10 points that relax a cluster, in the DFT code (166 atoms): 24 s on one H100.", "r²SCAN+rVV10 points that relax a cluster, with the search for lower states, in the DFT code, 3 runs (166 atoms): 66 to 150 s each on one H100.", "r²SCAN+rVV10 points that relax a cluster, with the search for lower states (first steps chosen on PET-MAD-S v1.6.0, corrected to them), in the DFT code, 3 runs (166 atoms): 64 to 186 s each on one H100.", "search for a cluster's structures at the lone adatom's depth, on the learned potential PET-MAD-S v1.6.0, 3 runs (166 atoms): 757 to 1,317 s each on 16 vCPUs (AMD EPYC).", "search for a cluster's structures at the lone adatom's depth, on the learned potential PET-OMat-S v1.0.0, 3 runs (166 atoms): 643 to 1,249 s each on 16 vCPUs (AMD EPYC).", "r²SCAN+rVV10 points that relax a cluster, with the search for lower states (first steps chosen on PET-OMat-S v1.0.0, corrected to them), in the DFT code (166 atoms): 77 s on one H100.", "PBEsol points that relax a cluster, with the search for lower states (first steps chosen on PET-OMat-S v1.0.0, corrected to them), in the DFT code (166 atoms): 63 s on one H100.", "rev-vdW-DF2 points that relax a cluster, with the search for lower states (first steps chosen on PET-OMat-S v1.0.0, corrected to them), in the DFT code (166 atoms): 118 s on one H100.", "HSE06+D3(BJ) single point of a cluster on its slab, with the search for lower states, in the DFT code, 2 runs (166 atoms): 577 to 588 s each on one H100.", "r²SCAN+rVV10 single points of a cluster lifted off its slab, with the search for lower states, in the DFT code, 2 runs (6 atoms): 26 to 34 s each on one H100.", "PBEsol points that relax a cluster, with the search for lower states, in the DFT code (166 atoms): 89 s on one H100.", "rev-vdW-DF2 points that relax a cluster, with the search for lower states, in the DFT code (166 atoms): 59 s on one H100."]}